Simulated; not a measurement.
{"formula": "SrCuSbS3", "space_group": "Pbam", "property": "Bader charges", "method": {"name": "r²SCAN, with Bader's analysis of the density", "program": "our DFT code", "known_error": "In our tests on over 100 crystals, our DFT code's and VASP's mean charges of an element differed by 0.01 e in the median, and by about 0.3 e at most, in perchlorates, where our DFT code's match a calculation with all the electrons."}, "notes": ["Sites are numbered by element in the order of the structure's list, and are given only where an element's atoms differ by 0.05 e or more.", "A Bader charge is not an oxidation state: in a salt it's usually smaller, and in an alloy it also counts how the atoms share the space.", "Our own script averages the atoms' charges, and gives any maximum of the density on a bond between two like atoms of a non-metal or metalloid to those atoms.", "The values leave out spin–orbit coupling.", "The remaining notes are on the crystal's structure and ground state.", "r²SCAN puts Cu's and Ag's filled d levels too high, so such a compound's gap is typically 0.6 to 1.1 eV too narrow, and can close."], "values": {"mean_charges_e": {"Sr": 1.56, "Cu": 0.47, "Sb": 1.16, "S": -1.07}, "charges_of_unlike_sites_e": {"S1": -1.05, "S2": -1.02, "S3": -1.07, "S4": -1.09}, "mean_basin_volumes_Å3": {"Sr": 19.0, "Cu": 13.6, "Sb": 25.7, "S": 27.7}}, "structure": {"cell": {"a": 11.354, "b": 12.172, "c": 8.177}, "sites": [["Sr", "4g", -0.0003, 0.1687, 0], ["Sr", "4h", 0.1697, 0.5137, 0.5], ["Cu", "8i", 0.2278, 0.3221, 0.2438], ["Sb", "4g", 0.1948, 0.5346, 0], ["Sb", "4h", 0.0088, 0.7845, 0.5], ["S", "4g", 0.243, 0.734, 0], ["S", "4h", 0.2217, 0.7547, 0.5], ["S", "8i", 0.0227, 0.3488, 0.2782], ["S", "8i", 0.163, 0.9897, 0.2164]], "relaxed_in": "r²SCAN", "starting_structure": "a guess, made by putting other elements into another crystal's structure, and relaxing or resizing it with learned potentials"}, "ground_state": {"method": "r²SCAN", "program": "our DFT code", "energy_above_hull_meV_per_atom": 3, "magnetic_order": "none"}, "run_times": {"this_property": ["Our DFT code, r²SCAN single point with Bader charges (48 atoms, 54 k-points): 80 s on 16 vCPUs (Intel Xeon)."]}}